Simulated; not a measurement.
{"material": "Pnma BaCu₂S₂(001) on P4/nmm LaCuOS(101)", "family": "junctions of semiconductors and insulators", "design": {"substrate": "LaCuOS", "film": "BaCu2S2", "fit": 1}, "method": "One abrupt interface between two stoichiometric slabs in vacuum, at 0 K, with the film strained to the substrate. Indices are on the axes of each space group's standard setting. Each crystal was relaxed beforehand in r²SCAN+rVV10 in VASP. The learned potential PET-MAD ranked its faces and endings, and with D3 chose the arrangement, and but for magnetic metals and some other magnets set the film's thinning and inner displacements and each slab's far face, which DFT holds as they are. r²SCAN+rVV10 in our DFT code (PAW, 480 eV, dipole correction) relaxed up to 6 Å on each side of the interface, and the same atoms of each slab alone, for up to three pairs of endings. The values are those of the pair with the highest work of separation less the cost of its two cuts, which is the potential's less what the bare slabs gain in DFT. Band edges are those of the unstrained bulk crystals in HSE06, plus any spin–orbit shift from r²SCAN in VASP, lined up by the atoms' potentials in each slab's middle, and followed to the interface along any field there.", "check_against_measurements": {"summary": "The valence offsets were compared with published measurements on 103 pairs, whatever face was measured, and the conduction offsets on 40, many of them derived from measured gaps. They were 0.91 and 0.93 eV off (root mean square). Half of the valence offsets were within 0.38 eV, but 19 missed by over 1 eV, and the worst by 3.9 eV. Sorted afterwards, those with a face that is said to be made neutral by a partly filled plane, or with a warning of a field, did no better than predicting no change, and those with a gap of over 6 eV were about 1.2 eV off. The work and the dipole are unchecked. About a fifth of the library was added after this comparison: most of its magnets, ordered alloys and semimetals, every crystal of over 24 atoms, and those with Pr, Nd or a noble gas.", "properties": {"valence offset": {"bar": "missed, with a mean error in a change of 0.92 eV, against a bar of 0.35 and 1.76 for predicting no change", "least_change_taken_as_resolved": "0.95 eV"}, "conduction offset": {"bar": "missed, with a mean error in a change of 0.70 eV, against a bar of 0.35 and 1.42 for predicting no change", "least_change_taken_as_resolved": "0.95 eV"}}}, "warnings": ["Nothing tests how far the two crystals would react in time, or whether this interface could be grown. Other faces, endings or oxygen contents can give very different values."], "substrate": {"formula": "LaCuOS", "space_group": "P4/nmm", "lattice_lengths_A": [3.965, 3.965, 8.464], "face": "(101)", "cells_in_the_ending": 1, "outer_planes_before_relaxing": "S, CuO at 0.6 Å, La at 1.1 Å, La at 1.8 Å", "on_the_relaxed_bare_face": "each element's outermost atom lies at a depth of 0.0 Å for S, 0.3 Å for O, 0.8 Å for La and 0.8 Å for Cu", "hse06_gap_eV": 2.86, "r2scan_rvv10_gap_without_spin_orbit_coupling_eV": 1.91, "spin_orbit_coupling_included": true, "bare_ionisation_energy_eV": 5.22, "bare_electron_affinity_eV": 2.36}, "film": {"formula": "BaCu2S2", "space_group": "Pnma", "lattice_lengths_A": [9.189, 4.003, 10.32], "face": "(001)", "cells_in_the_ending": 1, "outer_planes_before_relaxing": "Cu, CuS at 0.7 Å, CuS at 1.6 Å, Cu at 2.3 Å", "on_the_relaxed_bare_face": "each element's outermost atom lies at a depth of 0.0 Å for Cu, 0.0 Å for S and 2.7 Å for Ba", "note": "The lattice lengths are the unstrained crystal's, and the bare levels the strained film's.", "hse06_gap_eV": 2.03, "r2scan_rvv10_gap_without_spin_orbit_coupling_eV": 1.29, "spin_orbit_coupling_included": true, "bare_ionisation_energy_eV": 5.52, "bare_electron_affinity_eV": 3.48}, "fit": "1 cell of BaCu₂S₂(001) on 1 of LaCuOS(101), with [010] along [010], in 37.1 Å² and 98 atoms; the film is strained by +1.7% and −1.0% in the plane and +0.2% along its normal", "values": {"valence_offset_eV": 0.17, "conduction_offset_eV": -0.65, "work_of_separation_J_per_m2": 1.47, "shortest_distance_across_A": 2.0, "interface_dipole_eV": 0.47, "alignment": "straddling (type I), with the lower conduction edge in BaCu₂S₂ and the higher valence edge in BaCu₂S₂"}, "standard_errors": {"valence_offset_eV": 0.09, "conduction_offset_eV": 0.09, "interface_dipole_eV": 0.26, "shortest_distance_across_A": 0.18}, "definitions": {"valence_offset_eV": "The film's valence edge less the substrate's.", "conduction_offset_eV": "The film's conduction edge less the substrate's.", "work_of_separation_J_per_m2": "The energy to part the interface into two relaxed slabs, with the film still strained.", "shortest_distance_across_A": "The shortest distance between an atom of the substrate and one of the film.", "interface_dipole_eV": "How far joining raises the film's levels against the substrate's, from where a common vacuum level puts them.", "standard_errors": "Rough allowances for tied endings, a field in a slab, charge in r²SCAN's bands or a semimetal's gap on the k-mesh. They aren't statistical, and leave out the method's own error."}, "search": ["the learned potential PET-MAD, with D3's dispersion, relaxed 96 placings of 6 pairs of endings, and has a work of separation of 1.54 J/m² for this one", "LaCuOS ends, before relaxing and in one cell of its face, in S, CuO at 0.6 Å, La at 1.1 Å, La at 1.8 Å", "BaCu₂S₂ ends, before relaxing and in one cell of its face, in Cu, CuS at 0.7 Å, CuS at 1.6 Å, Cu at 2.3 Å"], "other_endings": ["in the same DFT with LaCuOS ending in La, CuO at 0.5 Å, S at 1.1 Å, S at 1.8 Å and BaCu₂S₂ ending in BaS, Cu at 0.7 Å, CuS at 1.4 Å, CuS at 2.3 Å, which ranks 0.03 J/m² behind: valence offset +0.00 eV, conduction offset −0.82 eV, dipole −0.05 eV and work of separation 1.47 J/m², with a bare ionisation energy of 3.39 eV for LaCuOS, a bare ionisation energy of 3.34 eV for BaCu₂S₂ and S–Cu nearest across (its joined cell's furthest atom, of Cu, moved 0.88 Å)", "in the same DFT with LaCuOS ending in La, CuO at 0.5 Å, S at 1.1 Å, S at 1.8 Å, which ranks 0.09 J/m² behind: valence offset +0.63 eV, conduction offset −0.19 eV, dipole +2.76 eV and work of separation 1.42 J/m², with a bare ionisation energy of 3.39 eV for LaCuOS and Cu–O nearest across (its joined cell's furthest atom, of S, moved 1.14 Å; less sure, for the start of a reaction or of mixing)", "another pair of endings ties with the first, in this ranking or in the potential's alone, so its values could have come first"], "bonding": "shortest distance across 2.00 Å (Cu–O, the film's atom first); contacts within 1.17 times their covalent radii and 0.7 Å of both atoms' shortest: Cu–O 2.7 per nm² at 2.00 Å, Cu–S 5.4 per nm² at 2.33–2.37 Å, Cu–Cu 2.7 per nm² at 2.46 Å, S–La 8.1 per nm² at 3.13–3.49 Å", "structure": {"cell_A": [[3.965, 0.0, 0.0], [0.0, 9.347, 0.0], [0.0, 0.0, 60.48]], "symbols": "S Cu O La La Cu O S S Cu O La La Cu O S S Cu O La La Cu O S S Cu O La La Cu O S S Cu O La La Cu O S S Cu O La La Cu O S S Ba Ba S Cu Cu S S Cu Cu S Ba Ba S Cu Cu S S Cu Cu S Ba Ba S Cu Cu S S Cu Cu S Ba Ba S Cu Cu S S Cu Cu S Ba Ba S Cu Cu S S Cu Cu", "substrate_atoms": 48, "positions_from_the_learned_potential_A": [[0.01, 1.3, 7.06], [1.99, 0.56, 7.84], [3.96, 4.82, 7.42], [1.98, 3.73, 7.88], [3.96, 6.77, 8.73], [0.0, 1.07, 9.42], [1.98, 5.68, 9.2], [1.99, 9.02, 9.97], [0.01, 3.1, 10.52], [1.98, 1.81, 11.06], [0.0, 6.44, 11.02], [1.98, 5.32, 11.59], [0.0, 8.44, 12.31], [0.0, 2.62, 12.85], [1.98, 7.29, 12.85], [1.98, 1.4, 13.42], [0.0, 4.68, 14.07], [1.98, 3.46, 14.64], [0.0, 8.13, 14.64], [1.98, 6.99, 15.18], [0.0, 0.78, 15.9], [0.0, 4.3, 16.44], [1.98, 8.98, 16.44], [1.98, 3.08, 17.01], [0.0, 6.36, 17.66], [1.98, 5.14, 18.23], [0.0, 0.47, 18.23], [1.98, 8.67, 18.77], [0.0, 2.46, 19.49], [0.0, 5.98, 20.03], [1.98, 1.31, 20.03], [1.98, 4.76, 20.6], [0.0, 8.04, 21.25], [1.98, 6.82, 21.82], [0.0, 2.15, 21.82], [1.98, 1.0, 22.36], [0.0, 4.12, 23.11], [0.01, 7.57, 23.58], [1.99, 2.97, 23.64], [1.98, 6.36, 24.2], [3.95, 0.39, 24.73], [1.99, 8.44, 25.2], [0.01, 3.79, 25.45], [1.99, 2.63, 25.97], [0.02, 5.7, 26.82], [0.03, 8.99, 26.87], [2.0, 4.66, 27.13], [1.96, 8.11, 27.67], [3.16, 3.92, 53.42], [1.19, 6.21, 53.3], [1.18, 1.85, 52.1], [3.16, 8.56, 51.94], [3.16, 4.5, 51.2], [1.18, 7.95, 50.64], [1.18, 5.55, 50.47], [3.16, 2.51, 49.77], [3.16, 0.1, 49.73], [1.18, 3.43, 48.97], [1.18, 8.88, 48.43], [3.16, 6.3, 48.31], [3.16, 1.58, 46.84], [1.18, 4.18, 46.74], [1.18, 8.13, 46.19], [3.17, 4.84, 45.46], [3.16, 7.23, 45.42], [1.18, 0.85, 44.59], [1.18, 3.24, 44.55], [3.16, 9.3, 43.83], [3.16, 3.91, 43.28], [1.18, 6.5, 43.17], [1.18, 1.83, 41.67], [3.16, 8.58, 41.57], [3.16, 4.63, 41.01], [1.18, 7.92, 40.29], [1.18, 5.53, 40.25], [3.16, 2.56, 39.42], [3.16, 0.17, 39.38], [1.18, 3.46, 38.66], [1.18, 8.85, 38.1], [3.16, 6.26, 38.0], [3.16, 1.58, 36.5], [1.18, 4.18, 36.4], [1.18, 8.13, 35.85], [3.17, 4.84, 35.12], [3.16, 7.23, 35.08], [1.18, 0.85, 34.25], [1.18, 3.24, 34.21], [3.17, 9.33, 33.43], [3.14, 3.87, 32.97], [1.17, 6.52, 32.88], [1.2, 1.83, 31.32], [3.24, 8.54, 31.22], [3.02, 4.77, 30.85], [1.2, 7.84, 29.91], [1.02, 5.45, 30.01], [3.67, 2.25, 28.63], [3.14, 0.14, 29.14], [1.87, 3.64, 28.9]], "relaxed_positions_A": [[0.01, 1.3, 7.06], [1.99, 0.56, 7.84], [3.96, 4.82, 7.42], [1.98, 3.73, 7.88], [3.96, 6.77, 8.73], [0.0, 1.07, 9.42], [1.98, 5.68, 9.2], [1.99, 9.02, 9.97], [0.01, 3.1, 10.52], [1.98, 1.81, 11.06], [0.0, 6.44, 11.02], [1.98, 5.32, 11.59], [0.0, 8.44, 12.31], [0.0, 2.62, 12.85], [1.98, 7.29, 12.85], [1.98, 1.4, 13.42], [0.0, 4.68, 14.07], [1.98, 3.46, 14.64], [0.0, 8.13, 14.64], [1.98, 6.99, 15.18], [0.0, 0.78, 15.9], [0.0, 4.3, 16.44], [1.98, 8.98, 16.44], [1.98, 3.08, 17.01], [0.0, 6.36, 17.66], [1.98, 5.14, 18.23], [0.0, 0.47, 18.23], [1.98, 8.67, 18.77], [0.0, 2.46, 19.49], [0.0, 5.98, 20.03], [1.98, 1.31, 20.03], [1.98, 4.76, 20.6], [0.0, 8.04, 21.25], [1.98, 6.82, 21.82], [0.0, 2.15, 21.82], [1.98, 1.0, 22.36], [-0.0, 4.13, 23.12], [-0.0, 7.61, 23.6], [1.98, 2.98, 23.64], [1.97, 6.4, 24.2], [3.93, 0.4, 24.76], [1.97, 8.46, 25.27], [0.0, 3.82, 25.47], [1.98, 2.65, 25.98], [0.03, 5.74, 26.82], [0.03, 9.08, 26.94], [2.01, 4.68, 27.17], [1.95, 8.08, 27.68], [3.17, 3.96, 53.47], [1.19, 6.24, 53.36], [1.19, 1.88, 52.15], [3.17, 8.59, 52.0], [3.17, 4.53, 51.25], [1.19, 7.98, 50.69], [1.19, 5.58, 50.53], [3.17, 2.54, 49.83], [3.17, 0.13, 49.79], [1.19, 3.46, 49.02], [1.19, 8.91, 48.48], [3.17, 6.33, 48.36], [3.17, 1.61, 46.89], [1.19, 4.21, 46.79], [1.19, 8.16, 46.24], [3.18, 4.87, 45.51], [3.17, 7.26, 45.48], [1.19, 0.88, 44.64], [1.19, 3.27, 44.61], [3.17, 9.33, 43.88], [3.17, 3.94, 43.33], [1.19, 6.53, 43.22], [1.19, 1.86, 41.73], [3.17, 8.61, 41.62], [3.17, 4.66, 41.07], [1.19, 7.95, 40.35], [1.19, 5.56, 40.31], [3.17, 2.59, 39.47], [3.17, 0.2, 39.44], [1.19, 3.49, 38.71], [1.19, 8.88, 38.16], [3.17, 6.29, 38.06], [3.17, 1.61, 36.56], [1.19, 4.21, 36.45], [1.19, 8.16, 35.9], [3.18, 4.87, 35.18], [3.17, 7.26, 35.14], [1.19, 0.88, 34.3], [1.19, 3.27, 34.27], [3.17, 9.33, 33.5], [3.15, 3.86, 33.05], [1.18, 6.52, 32.93], [1.18, 1.85, 31.31], [3.24, 8.52, 31.29], [3.07, 4.74, 30.94], [1.17, 7.8, 29.91], [1.05, 5.41, 30.06], [3.65, 2.12, 28.57], [3.11, 0.04, 29.22], [2.13, 3.75, 28.93]], "largest_force_eV_per_A": 0.04}, "run_times": ["structure search with the learned potential PET-MAD and D3 (98 atoms): 363 s on 16 vCPUs (AMD EPYC).", "r²SCAN+rVV10 potentials and edges of a bulk crystal in our DFT code, 2 runs (8 to 20 atoms): 4 to 8 s each on 16 vCPUs (AMD EPYC).", "HSE06 band edges of a bulk crystal in our DFT code (8 atoms): 9 s on 16 vCPUs (AMD EPYC).", "HSE06 band edges of a bulk crystal in our DFT code (20 atoms): 9 s on 60 vCPUs (AMD EPYC).", "r²SCAN+rVV10 relaxation of a slab in our DFT code, 7 runs (48 to 98 atoms): 54 to 449 s each on 16 vCPUs (AMD EPYC, Intel Xeon).", "r²SCAN+rVV10 single point of a slab in our DFT code, 7 runs (48 to 98 atoms): 27 to 120 s each on 16 vCPUs (AMD EPYC, Intel Xeon)."]}